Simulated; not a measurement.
{"series": "added F (1/8 for each (1×1) cell), on bare (100) faces of the class: metallic nitride", "what_changes": "the material, and with it the slab's cell and thickness", "about": "These values are gathered from the members' own records, and the series may have further members that aren't given here. A pair of members is compared in the methods that have both. The methods disagree on it if two put it in opposite orders, each by more than any stated margin, and it's otherwise too close to tell if one is within that margin. Signs are counted likewise. A percentage is null where the mean size is within the margin. Agreement between methods doesn't show that they're right.", "quantities": [{"quantity": "the mean energy of 1/2 F₂(g) → F(surface), in eV", "methods_and_checks": [{"for": ["bare HfN(100), at 1.2 per nm²", "bare NbN(100), at 1.3 per nm²", "bare TiN(100), at 1.4 per nm²", "bare VN(100), at 1.5 per nm²", "bare ZrN(100), at 1.2 per nm²"], "about": "r²SCAN+rVV10, on the lowest structures that a search on learned potentials and DFT's relaxations found. A mean or a change counts from the starting surface. RPBE and rev-vdW-DF2 are single points on the r²SCAN+rVV10 structures and lattice, and of those only rev-vdW-DF2 has dispersion. The cell keeps the untreated lattice, so a modified layer can be strained. Energies have no zero-point, thermal or spin–orbit terms, and none is a barrier. These values haven't been checked against measurements."}, {"for": ["bare cubic TaN(100), at 1.3 per nm²"], "about": "r²SCAN+rVV10, on the lowest structures that a search on learned potentials and DFT's relaxations found. A mean or a change counts from the starting surface. RPBE and rev-vdW-DF2 are single points on the r²SCAN+rVV10 structures and lattice, and of those only rev-vdW-DF2 has dispersion. The cell keeps the untreated lattice, so a modified layer can be strained. Energies have no zero-point, thermal or spin–orbit terms, and none is a barrier. These values haven't been checked against measurements. "}], "members": [{"member": "bare HfN(100), at 1.2 per nm²", "note": "The added atoms lie on the surface, and break none of its back bonds.", "r²SCAN+rVV10": -5.56, "RPBE": -5.01, "rev-vdW-DF2": -5.17}, {"member": "bare NbN(100), at 1.3 per nm²", "note": "The added atoms lie on the surface, and break none of its back bonds.", "r²SCAN+rVV10": -4.53, "RPBE": -3.99, "rev-vdW-DF2": -4.24}, {"member": "bare TiN(100), at 1.4 per nm²", "note": "The added atoms lie on the surface, and break none of its back bonds.", "r²SCAN+rVV10": -4.66, "RPBE": -4.14, "rev-vdW-DF2": -4.33}, {"member": "bare VN(100), at 1.5 per nm²", "note": "The added atoms lie on the surface, and break none of its back bonds. Its own record lists a doubt.", "r²SCAN+rVV10": -3.69, "RPBE": -3.2, "rev-vdW-DF2": -3.43}, {"member": "bare ZrN(100), at 1.2 per nm²", "note": "The added atoms lie on the surface, and break none of its back bonds.", "r²SCAN+rVV10": -5.27, "RPBE": -4.74, "rev-vdW-DF2": -4.92}, {"member": "bare cubic TaN(100), at 1.3 per nm²", "note": "The added atoms lie on the surface, and break none of its back bonds. Its own record lists a doubt.", "r²SCAN+rVV10": -4.95, "RPBE": -4.36, "rev-vdW-DF2": -4.61}], "agreement": {"margin": 0.03, "all methods": {"on_each_member's_sign": {"agree": 6, "disagree": 0}, "on_each_pair's_order": {"agree": 15, "disagree": 0}}, "RPBE against r²SCAN+rVV10": {"on_each_member's_sign": {"agree": 6, "disagree": 0}, "on_each_pair's_order": {"agree": 15, "disagree": 0}, "mean_difference": 0.537, "mean_absolute_difference_as_percent_of_the_mean_size": 11.2, "mean_absolute_difference_in_changes_between_members_as_percent_of_their_mean_size": 5.1}, "rev-vdW-DF2 against r²SCAN+rVV10": {"on_each_member's_sign": {"agree": 6, "disagree": 0}, "on_each_pair's_order": {"agree": 15, "disagree": 0}, "mean_difference": 0.327, "mean_absolute_difference_as_percent_of_the_mean_size": 6.8, "mean_absolute_difference_in_changes_between_members_as_percent_of_their_mean_size": 7.1}}}, {"quantity": "the change of the work function, in eV", "methods_and_checks": [{"for": ["bare HfN(100), at 1.2 per nm²", "bare NbN(100), at 1.3 per nm²", "bare TiN(100), at 1.4 per nm²", "bare VN(100), at 1.5 per nm²", "bare ZrN(100), at 1.2 per nm²"], "about": "r²SCAN+rVV10, on the lowest structures that a search on learned potentials and DFT's relaxations found. A mean or a change counts from the starting surface. RPBE and rev-vdW-DF2 are single points on the r²SCAN+rVV10 structures and lattice, and of those only rev-vdW-DF2 has dispersion. The cell keeps the untreated lattice, so a modified layer can be strained. Energies have no zero-point, thermal or spin–orbit terms, and none is a barrier. These values haven't been checked against measurements."}, {"for": ["bare cubic TaN(100), at 1.3 per nm²"], "about": "r²SCAN+rVV10, on the lowest structures that a search on learned potentials and DFT's relaxations found. A mean or a change counts from the starting surface. RPBE and rev-vdW-DF2 are single points on the r²SCAN+rVV10 structures and lattice, and of those only rev-vdW-DF2 has dispersion. The cell keeps the untreated lattice, so a modified layer can be strained. Energies have no zero-point, thermal or spin–orbit terms, and none is a barrier. These values haven't been checked against measurements. "}], "members": [{"member": "bare HfN(100), at 1.2 per nm²", "r²SCAN+rVV10": 0.53, "RPBE": 0.6, "rev-vdW-DF2": 0.55}, {"member": "bare NbN(100), at 1.3 per nm²", "r²SCAN+rVV10": 0.71, "RPBE": 0.71, "rev-vdW-DF2": 0.67}, {"member": "bare TiN(100), at 1.4 per nm²", "r²SCAN+rVV10": 0.88, "RPBE": 0.87, "rev-vdW-DF2": 0.81}, {"member": "bare VN(100), at 1.5 per nm²", "note": "Its own record lists a doubt.", "r²SCAN+rVV10": 0.92, "RPBE": 0.81, "rev-vdW-DF2": 0.75}, {"member": "bare ZrN(100), at 1.2 per nm²", "r²SCAN+rVV10": 0.71, "RPBE": 0.76, "rev-vdW-DF2": 0.67}, {"member": "bare cubic TaN(100), at 1.3 per nm²", "note": "Its own record lists a doubt.", "r²SCAN+rVV10": 0.63, "RPBE": 0.62, "rev-vdW-DF2": 0.59}], "agreement": {"margin": 0.03, "all methods": {"on_each_member's_sign": {"agree": 6, "disagree": 0}, "on_each_pair's_order": {"agree": 12, "disagree": 1, "too_close_to_tell": 2}}, "RPBE against r²SCAN+rVV10": {"on_each_member's_sign": {"agree": 6, "disagree": 0}, "on_each_pair's_order": {"agree": 12, "disagree": 1, "too_close_to_tell": 2}, "mean_difference": -0.00167, "mean_absolute_difference_as_percent_of_the_mean_size": 5.7, "mean_absolute_difference_in_changes_between_members_as_percent_of_their_mean_size": 40.4}, "rev-vdW-DF2 against r²SCAN+rVV10": {"on_each_member's_sign": {"agree": 6, "disagree": 0}, "on_each_pair's_order": {"agree": 13, "disagree": 1, "too_close_to_tell": 1}, "mean_difference": -0.0567, "mean_absolute_difference_as_percent_of_the_mean_size": 8.7, "mean_absolute_difference_in_changes_between_members_as_percent_of_their_mean_size": 38.5}}}]}